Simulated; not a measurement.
{"formula": "BaCaZnSb2", "space_group": "Cmc2_1", "property": "Pockels effect", "method": {"name": "r²SCAN perturbation theory for χ⁽²⁾, the Raman tensors and the Born charges, and r²SCAN+rVV10 finite displacements for the vibrations at Γ, in a clamped cell at 0 K and at low optical frequency", "program": "The DFT code, with our own scripts for combining those by Veithen, Gonze and Ghosez's formula", "known_error": "The error of these figures isn't known, since our tests against measurement counted no such run."}, "notes": ["If spin–orbit coupling, which this response leaves out, makes the real gap narrower than r²SCAN's is without it, the electrons' response is probably larger, and if it closes or inverts the gap these values don't hold.", "The remaining notes are on the crystal's structure and ground state.", "With spin–orbit coupling a gap in r²SCAN+rVV10 is usually too narrow, so it needn't be nearer the real one than the gap without."], "caution": "Some of these results are doubtful; see the notes after them.", "values": {"largest_r_pm_per_V": null, "largest_n3r_pm_per_V": null, "largest_n3r_over_the_permittivity_along_the_field_pm_per_V": null}, "structure": {"cell": {"a": 4.639, "b": 18.239, "c": 7.35}, "sites": [["Ba", "4a", 0, 0.2018, 0], ["Ca", "4a", 0, 0.0165, 0.2797], ["Zn", "4a", 0, 0.4121, 0.1242], ["Sb", "4a", 0, 0.1572, 0.5261], ["Sb", "4a", 0, 0.4409, 0.5009]], "relaxed_in": "r²SCAN+rVV10", "starting_structure": "a guess, made by putting other elements into another crystal's structure, and relaxing or resizing it with learned potentials"}, "ground_state": {"method": "r²SCAN+rVV10", "program": "dft", "energy_above_hull_meV_per_atom": 0, "magnetic_order": "none"}, "notes_on_the_results": {"notes": ["This run failed a check, so its figures are only in these notes, as calculated, and aren't given as values. In r²SCAN+rVV10 the least direct gap is only 0.55 eV, under our limit of 0.7 eV, below which a response of third order depends strongly on the gap, and may not be converged.", "The electrons' response keeps r²SCAN's own gap, which is about 0.4 eV on its k-mesh, though a mesh can miss the band edges. The cell is clamped, as above its acoustic resonances, so the part that a piezoelectric strain adds is left out.", "r in pm/V, with its electrons' and its ions' parts in brackets, and x, y and z along a, b and c: r₅₁ = −3.64 (−3.32, −0.32), r₁₃ = −3.09 (−3.17, +0.08), r₃₃ = −1.44 (−5.10, +3.66), r₂₃ = +1.15 (+0.64, +0.51), r₄₂ = +0.91 (+0.64, +0.27), and symmetry gives the rest.", "The largest coefficient for any polarisation of the light and direction of the field is 4.32 pm/V, for light polarised at θ = 49° from z and φ = 0° from x, and a field at θ = 56° from z and φ = 0° from x. The clamped permittivity along that field is 17.7.", "Of that coefficient, taken as positive, the electrons give +4.94 pm/V and the ions −0.62. The ions' largest parts come from the vibrations at 134 cm⁻¹ (−0.70 pm/V, with its kinetic energy 45% on Zn, 30% on Ca and 23% on Sb), 81 cm⁻¹ (+0.40 pm/V, with 70% on Sb and 16% on Ca) and 182 cm⁻¹ (−0.31 pm/V, with 73% on Ca and 19% on Sb).", "The electrons' refractive index n at low frequency is 3.383 for light polarised along a, 3.303 along b and 3.308 along c. A field E changes the refractive index n by −n³rE/2.", "The product n³r reaches 163 pm/V, for about the same light and field as r.", "The ratio of n³r to the clamped permittivity along the field reaches 9.25 pm/V, for about the same light and field as r.", "The remaining notes are on the crystal's structure and ground state.", "In r²SCAN+rVV10, a gap as narrow as this crystal's is often half the real one, or less."]}, "run_times": {"this_property": ["r²SCAN DFPT Raman tensors and χ⁽²⁾ with their ground state (10 atoms, 75 k-points, 486-point k-mesh for the density and further k-points of its own for the field's response): 20 min on 16 vCPUs (Intel Xeon).", "r²SCAN+rVV10 finite-difference Γ-point phonons with their ground state (10 atoms, 120 k-points): 82 s on 16 vCPUs (AMD EPYC).", "r²SCAN DFPT permittivity and Born charges with their ground state (10 atoms, 120 k-points, further k-points of its own for the field's response): 79 s on 16 vCPUs (AMD EPYC).", "Together these used 6.1 vCPU-hours."]}}